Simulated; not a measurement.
{"series": "The wires of VSi2 (C40) along [0001]", "what_changes": "the diameter, and with it the cross-section's shape and any surplus element", "about": "These values are gathered from the members' own records, and the series may have further members that aren't given here. A pair of members is compared in the methods that have both. The methods disagree on it if two put it in opposite orders, each by more than any stated margin, and it's otherwise too close to tell if one is within that margin. Signs are counted likewise. A percentage is null where the mean size is within the margin. Agreement between methods doesn't show that they're right.", "quantities": [{"quantity": "the ballistic conductance per area along [0001], in 1/(fΩ m²)", "methods_and_checks": ["Plane-wave DFT in VASP, for perfect, free-standing cuts through the crystal, relaxed in r²SCAN in their shortest repeat, and scaled to each other method's lattice. Sizes are nominal. The ballistic conductance counts the open channels at 300 K, and isn't a resistivity. It hasn't been checked against measurements."], "members": [{"member": "0.48 nm, of V3Si6", "note": "An atom moved by 1.4 Å from the ideal cut, so this has partly rebuilt itself, and may no longer have the named faces or the crystal's packing. It has moments in r²SCAN, unlike the bulk in these runs. r²SCAN tends to overestimate a metal's moments, so they may be too large or spurious. The methods differ by over half on the largest moment, which is part of their spread. In r²SCAN a start from larger moments didn't settle or gave no result.", "r²SCAN": 0.456, "PBEsol": 0.471, "RPBE": 0.427}, {"member": "0.61 nm, of V5Si10", "note": "An atom moved by 1.2 Å from the ideal cut, so this has partly rebuilt itself, and may no longer have the named faces or the crystal's packing. It has moments in r²SCAN, unlike the bulk in these runs. r²SCAN tends to overestimate a metal's moments, so they may be too large or spurious. The methods differ by over half on the largest moment, which is part of their spread. Its moments gain only 13 meV, on few k-points, and weren't checked on denser ones, which removed some such gains in other wires.", "r²SCAN": 0.325, "PBEsol": 0.396, "RPBE": 0.564}, {"member": "0.82 nm, of V9Si18", "note": "It has moments in r²SCAN, unlike the bulk in these runs. r²SCAN tends to overestimate a metal's moments, so they may be too large or spurious. In PBEsol two starts ended in different states of the spins. ", "r²SCAN": 0.206, "PBEsol": 0.26, "RPBE": 0.174}, {"member": "0.95 nm, of V12Si24", "note": "It has moments in r²SCAN, unlike the bulk in these runs. r²SCAN tends to overestimate a metal's moments, so they may be too large or spurious.", "r²SCAN": 0.13, "PBEsol": 0.25, "RPBE": 0.173}], "agreement": {"margin": 0.01, "all methods": {"on_each_member's_sign": {"agree": 4, "disagree": 0}, "on_each_pair's_order": {"agree": 4, "disagree": 1, "too_close_to_tell": 1}}, "PBEsol against r²SCAN": {"on_each_member's_sign": {"agree": 4, "disagree": 0}, "on_each_pair's_order": {"agree": 5, "disagree": 0, "too_close_to_tell": 1}, "mean_difference": 0.065, "mean_absolute_difference_as_percent_of_the_mean_size": 23.3, "mean_absolute_difference_in_changes_between_members_as_percent_of_their_mean_size": 30.3}, "RPBE against r²SCAN": {"on_each_member's_sign": {"agree": 4, "disagree": 0}, "on_each_pair's_order": {"agree": 4, "disagree": 1, "too_close_to_tell": 1}, "mean_difference": 0.0552, "mean_absolute_difference_as_percent_of_the_mean_size": 30.7, "mean_absolute_difference_in_changes_between_members_as_percent_of_their_mean_size": 80.7}}}, {"quantity": "the excess energy over the bulk and any surplus element, for the nominal surface, in J/m²", "methods_and_checks": ["Plane-wave DFT in VASP, for perfect, free-standing cuts through the crystal, relaxed in r²SCAN in their shortest repeat, and scaled to each other method's lattice. Sizes are nominal. The ballistic conductance counts the open channels at 300 K, and isn't a resistivity. It hasn't been checked against measurements."], "members": [{"member": "0.48 nm, of V3Si6", "note": "An atom moved by 1.4 Å from the ideal cut, so this has partly rebuilt itself, and may no longer have the named faces or the crystal's packing. It has moments in r²SCAN, unlike the bulk in these runs. r²SCAN tends to overestimate a metal's moments, so they may be too large or spurious. The methods differ by over half on the largest moment, which is part of their spread. In r²SCAN a start from larger moments didn't settle or gave no result.", "r²SCAN": 2.06, "PBEsol": 2.33, "RPBE": 1.8}, {"member": "0.61 nm, of V5Si10", "note": "An atom moved by 1.2 Å from the ideal cut, so this has partly rebuilt itself, and may no longer have the named faces or the crystal's packing. It has moments in r²SCAN, unlike the bulk in these runs. r²SCAN tends to overestimate a metal's moments, so they may be too large or spurious. The methods differ by over half on the largest moment, which is part of their spread. Its moments gain only 13 meV, on few k-points, and weren't checked on denser ones, which removed some such gains in other wires.", "r²SCAN": 1.93, "PBEsol": 2.18, "RPBE": 1.66}, {"member": "0.82 nm, of V9Si18", "note": "It has moments in r²SCAN, unlike the bulk in these runs. r²SCAN tends to overestimate a metal's moments, so they may be too large or spurious. In PBEsol two starts ended in different states of the spins. ", "r²SCAN": 2.23, "PBEsol": 2.48, "RPBE": 1.96}, {"member": "0.95 nm, of V12Si24", "note": "It has moments in r²SCAN, unlike the bulk in these runs. r²SCAN tends to overestimate a metal's moments, so they may be too large or spurious.", "r²SCAN": 2.15, "PBEsol": 2.46, "RPBE": 1.92}], "agreement": {"margin": 0.03, "all methods": {"on_each_member's_sign": {"agree": 4, "disagree": 0}, "on_each_pair's_order": {"agree": 5, "disagree": 0, "too_close_to_tell": 1}}, "PBEsol against r²SCAN": {"on_each_member's_sign": {"agree": 4, "disagree": 0}, "on_each_pair's_order": {"agree": 5, "disagree": 0, "too_close_to_tell": 1}, "mean_difference": 0.27, "mean_absolute_difference_as_percent_of_the_mean_size": 12.9, "mean_absolute_difference_in_changes_between_members_as_percent_of_their_mean_size": 20.2}, "RPBE against r²SCAN": {"on_each_member's_sign": {"agree": 4, "disagree": 0}, "on_each_pair's_order": {"agree": 6, "disagree": 0}, "mean_difference": -0.258, "mean_absolute_difference_as_percent_of_the_mean_size": 12.3, "mean_absolute_difference_in_changes_between_members_as_percent_of_their_mean_size": 13.1}}}]}